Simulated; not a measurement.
{"title": "Ordered monolayers of R–SH (R = octadecyl) on bare rutile GeO₂(110)", "method": "Plane-wave PAW DFT in VASP 6.6.1, at 0 K with no vibrations. rev-vdW-DF2 relaxed the structures, and r²SCAN+rVV10, optB88-vdW and BEEF-vdW are single points on those. The three vdW-DFs use VASP's recommended PAW datasets at 500 eV, and r²SCAN+rVV10 harder ones at 600 eV. The single points have real-space projectors, a dipole correction and on a metal a finer mesh of k-points than the relaxations. Smearing is Gaussian, of 0.15 eV on a metal and otherwise 0.03, and energies are extrapolated to none. At each density, rigid molecules with extended chains were packed from random starts, the learned potential PET-MAD-S with D3 relaxed and varied the best of those, and DFT relaxed the lowest few. The free molecule is the lowest of up to four conformers, with its chain extended. A second search on the potential began from the lowest arrangements of the heads and their protons that it had found with ethyl tails.", "known_errors": "This kind of calculation missed our marks against measured monolayers, each of which was compared at its measured density, or else at the one with the lowest energy per molecule. For 33 layers the change of work function was off by 0.5 to 0.6 eV (69 to 87%, by the functional), mostly too negative, which is about as poor as guessing one value. Only 8 of those were measured from a clean face, and there rev-vdW-DF2 was off by 0.4 eV (56%). The tilts of 22 were off by 23° (109%), mostly too large. The thicknesses of 13 were off by 18%, and the densities of 18 by 19%, both mostly too small. The energies are unchecked. A second, harder search of 55 random layers found a packing over 0.1 eV lower for 3 of them, by up to 0.3 eV (16%). It moved their changes of work function, which depend strongly on the packing, by about 0.14 eV (12%) on average, and by up to 1.6 eV. Finer k-points moved 16 layers' energies by at most 0.02 eV (0.3% on average). The layer is a perfect crystal with at most three molecules in its cell, on a flat face. So small a cell can space the heads unevenly, which overstates a layer's crowding. A real layer has disordered chains, domains and pinholes, and may rebuild the face, as thiolates do on Cu, Ag and Au by binding adatoms. The search started from the stated form of the head, with acidic protons free to move, so another form may be lower. No barrier to forming the layer, or to its falling apart, was calculated. The energies leave out the entropy that a gas loses on binding, and any solvent, so they don't by themselves say which density forms. ", "face": {"name": "bare rutile GeO₂(110)", "made": "The slab was cut from the bulk crystal, with 4 trilayers, of which the lowest 2 are held. Its back is bare and relaxed. It keeps the lattice constants of r²SCAN+rVV10, and was relaxed again in each layer's own cell.", "caveat": "Binding on this face changes with the number of layers. On the bare slab, split water is bound about 0.1 eV (7%) more weakly than with five or six."}, "molecule": {"formula": "C₁₈H₃₈S", "smiles": "SCCCCCCCCCCCCCCCCCC", "R": "octadecyl"}, "equation": "R–SH → RS* + H*", "notation": "* marks what is on the face, and a negative energy is downhill from the clean face and the gas. The H* is on one of the face's anions. A tilt is from the face's normal, and the thickness runs from the clean face's highest atom to each molecule's highest, both other than H, and is averaged over the cell's molecules. The change of work function is that of the vacuum level over the face, against that under the slab. It leaves out band bending.", "layers": [{"molecules_per_nm²": 4.2, "area_per_molecule_Å²": 23.8, "molecules_in_the_cell": 3, "k_points": "3×2", "energy_of_the_equation_per_molecule_eV": {"rev-vdW-DF2": -2.52, "r²SCAN+rVV10": -2.64, "optB88-vdW": -3.18, "BEEF-vdW": -1.97}, "energy_per_area_in_rev-vdW-DF2_eV_per_nm²": -10.6, "change_of_work_function_eV": {"rev-vdW-DF2": -1.53, "r²SCAN+rVV10": -1.53, "optB88-vdW": -1.54, "BEEF-vdW": -1.49}, "tilt_of_each_tail_degrees": [40, 41, 42], "thickness_Å": 18.9, "gauche_bonds_within_the_cell's_tails": 1, "each_molecule's_bonds_to_the_face_Å": ["S–Ge 2.32", "none", "S–Ge 2.30"], "packings_relaxed_with_the_potential": 476, "DFT's_other_packings_above_it_eV_per_molecule": [0.02, 0.02, 0.09], "notes_on_the_results": {"doubts": ["Not every molecule has a bond to the face, going by distances.", "Protons moved as it relaxed. In each cell the molecules have given 2 to the face, where by the equation they give 3. The values are of the relaxed structure."]}}, {"molecules_per_nm²": 3.74, "area_per_molecule_Å²": 26.8, "molecules_in_the_cell": 2, "k_points": "2×3", "energy_of_the_equation_per_molecule_eV": {"rev-vdW-DF2": -2.7, "r²SCAN+rVV10": -2.92, "optB88-vdW": -3.35, "BEEF-vdW": -1.87}, "energy_per_area_in_rev-vdW-DF2_eV_per_nm²": -10.1, "change_of_work_function_eV": {"rev-vdW-DF2": -1.83, "r²SCAN+rVV10": -1.84, "optB88-vdW": -1.84, "BEEF-vdW": -1.78}, "tilt_of_each_tail_degrees": [50, 51], "thickness_Å": 16.0, "gauche_bonds_within_the_cell's_tails": 0, "each_molecule's_bonds_to_the_face_Å": ["S–Ge 2.34", "S–Ge 2.33"], "packings_relaxed_with_the_potential": 480, "DFT's_other_packings_above_it_eV_per_molecule": [0.08, 0.19]}, {"molecules_per_nm²": 2.8, "area_per_molecule_Å²": 35.7, "molecules_in_the_cell": 1, "k_points": "3×3", "energy_of_the_equation_per_molecule_eV": {"rev-vdW-DF2": -2.91, "r²SCAN+rVV10": -3.13, "optB88-vdW": -3.58, "BEEF-vdW": -2.16}, "energy_per_area_in_rev-vdW-DF2_eV_per_nm²": -8.2, "change_of_work_function_eV": {"rev-vdW-DF2": -1.75, "r²SCAN+rVV10": -1.76, "optB88-vdW": -1.75, "BEEF-vdW": -1.71}, "tilt_of_each_tail_degrees": [61], "thickness_Å": 12.1, "gauche_bonds_within_the_cell's_tails": 0, "each_molecule's_bonds_to_the_face_Å": ["S–Ge 2.31"], "packings_relaxed_with_the_potential": 214, "DFT's_other_packings_above_it_eV_per_molecule": [0.0, 0.18]}], "between_the_densities": {"molecules_per_nm²_with_the_lowest_energy_per_molecule": {"rev-vdW-DF2": 2.8, "r²SCAN+rVV10": 2.8, "optB88-vdW": 2.8, "BEEF-vdW": 2.8}, "one_density_is_within_0.05_eV_of_the_lowest_in_every_method": true, "energy_of_each_added_molecule_eV": {"from 2.80 to 3.74 per nm²": {"rev-vdW-DF2": -2.1, "r²SCAN+rVV10": -2.3, "optB88-vdW": -2.7, "BEEF-vdW": -1.0}, "from 3.74 to 4.20 per nm²": {"rev-vdW-DF2": -1.1, "r²SCAN+rVV10": -0.4, "optB88-vdW": -1.8, "BEEF-vdW": -2.8}}, "note": "An added molecule's energy is a small difference between two layers, which magnifies their errors several times."}, "structure_of_one_layer": {"molecules_per_nm²": 3.74, "cell_Å": [[-8.294, 1.68, 0.0], [1.318, -6.722, 0.0], [0.0, 0.0, 54.0]], "atoms_Å": ["O -4.15 0.84 1.00 held", "Ge -2.33 -1.68 2.46 held", "Ge -1.67 -5.04 2.07 held", "O -1.84 0.10 2.16 held", "O -2.81 -3.46 2.16 held", "O -4.15 0.84 3.44 held", "O -2.33 -1.68 4.26 held", "Ge -4.15 0.84 5.28 held", "Ge -3.49 -2.52 5.51 held", "O -2.38 -4.05 5.39 held", "O -0.95 -6.03 5.39 held", "O -2.33 -1.68 6.68 held", "O -4.12 0.85 7.30", "Ge -2.33 -1.69 8.64", "Ge -1.68 -5.05 8.61", "O -1.87 0.12 8.63", "O -2.78 -3.50 8.57", "O -4.18 0.83 9.81", "O -2.31 -1.75 10.57", "Ge -4.17 0.82 11.93", "Ge -3.52 -2.59 11.81", "O -2.35 -4.09 11.83", "O -0.96 -6.07 11.73", "O -2.30 -1.70 13.05", "O -0.51 -4.20 1.00 held", "Ge -0.00 -0.00 2.46 held", "Ge 0.66 -3.36 2.07 held", "O -6.49 -3.26 2.16 held", "O -0.49 -1.78 2.16 held", "O -0.51 -4.20 3.44 held", "O -0.00 -0.00 4.26 held", "Ge -0.51 -4.20 5.28 held", "Ge -1.16 -0.84 5.51 held", "O -0.06 -2.37 5.39 held", "O -6.92 -2.67 5.39 held", "O -0.00 -0.00 6.68 held", "O -0.52 -4.23 7.32", "Ge 0.00 -0.00 8.63", "Ge 0.64 -3.39 8.47", "O -6.52 -3.23 8.58", "O -0.46 -1.83 8.58", "O -0.49 -4.18 9.82", "O 0.03 -0.00 10.54", "Ge -0.47 -4.22 11.82", "Ge -1.15 -0.85 11.73", "O 0.01 -2.36 11.81", "O -6.87 -2.63 11.68", "O 0.00 0.00 13.02", "O -6.47 -0.84 1.00 held", "Ge -4.65 -3.36 2.46 held", "Ge -5.31 0.00 2.07 held", "O -4.17 -1.58 2.16 held", "O -5.14 -5.14 2.16 held", "O -6.47 -0.84 3.44 held", "O -4.65 -3.36 4.26 held", "Ge -6.47 -0.84 5.28 held", "Ge -5.82 -4.20 5.51 held", "O -6.03 0.99 5.39 held", "O -4.60 -0.99 5.39 held", "O -4.65 -3.36 6.68 held", "O -6.47 -0.85 7.27", "Ge -4.65 -3.37 8.62", "Ge -5.28 0.02 8.48", "O -4.19 -1.55 8.59", "O -5.11 -5.19 8.55", "O -6.48 -0.83 9.67", "O -4.62 -3.41 10.49", "Ge -6.45 -0.86 11.44", "Ge -5.76 -4.20 11.79", "O -6.06 0.91 11.76", "O -4.63 -1.02 11.74", "O -4.65 -3.40 12.98", "S -4.34 0.36 14.22", "C -4.40 1.87 15.26", "C -5.68 2.01 16.07", "C -5.65 3.32 16.86", "C -6.77 3.46 17.88", "C -6.73 4.79 18.64", "C -7.92 5.00 19.58", "C -7.91 6.37 20.26", "C -9.10 6.60 21.18", "C -9.09 7.98 21.84", "C -10.27 8.21 22.79", "C -10.25 9.58 23.46", "C -11.41 9.80 24.42", "C -11.38 11.17 25.11", "C -12.52 11.38 26.10", "C -12.48 12.75 26.78", "C -13.64 13.00 27.74", "C -13.60 14.38 28.39", "C -14.76 14.63 29.35", "H -3.53 1.83 15.92", "H -4.28 2.73 14.59", "H -5.77 1.16 16.78", "H -6.56 1.98 15.41", "H -5.69 4.17 16.14", "H -4.67 3.41 17.38", "H -6.71 2.62 18.60", "H -7.75 3.35 17.37", "H -5.79 4.85 19.21", "H -6.70 5.62 17.91", "H -8.86 4.87 19.03", "H -7.91 4.20 20.36", "H -7.89 7.15 19.48", "H -6.97 6.49 20.83", "H -10.04 6.47 20.61", "H -9.12 5.82 21.97", "H -9.09 8.76 21.06", "H -8.15 8.10 22.41", "H -11.22 8.09 22.23", "H -10.28 7.42 23.56", "H -9.29 9.70 24.01", "H -10.26 10.37 22.68", "H -12.37 9.69 23.88", "H -11.41 9.01 25.19", "H -11.41 11.96 24.34", "H -10.41 11.29 25.64", "H -12.49 10.59 26.88", "H -13.49 11.26 25.58", "H -11.52 12.88 27.31", "H -12.49 13.54 25.99", "H -14.60 12.87 27.21", "H -13.63 12.22 28.53", "H -13.61 15.15 27.59", "H -12.64 14.51 28.92", "H -14.72 15.65 29.78", "H -14.75 13.92 30.19", "H -15.73 14.52 28.84", "S -8.55 -2.79 14.13", "C -7.31 -1.57 14.70", "C -7.72 -1.08 16.08", "C -8.89 -0.10 16.10", "C -9.21 0.37 17.51", "C -10.26 1.47 17.60", "C -10.47 1.93 19.04", "C -11.48 3.07 19.21", "C -11.62 3.51 20.66", "C -12.61 4.65 20.87", "C -12.73 5.09 22.33", "C -13.73 6.22 22.53", "C -13.86 6.68 23.99", "C -14.87 7.81 24.17", "C -15.01 8.28 25.62", "C -16.01 9.43 25.78", "C -16.17 9.90 27.22", "C -17.15 11.07 27.35", "C -17.31 11.57 28.79", "H -6.32 -2.04 14.69", "H -7.29 -0.70 14.01", "H -6.84 -0.59 16.54", "H -7.95 -1.95 16.73", "H -9.78 -0.57 15.64", "H -8.64 0.77 15.47", "H -8.28 0.73 17.99", "H -9.54 -0.50 18.12", "H -9.95 2.33 16.97", "H -11.22 1.12 17.17", "H -10.79 1.07 19.66", "H -9.50 2.26 19.45", "H -12.47 2.75 18.82", "H -11.16 3.93 18.59", "H -11.92 2.64 21.28", "H -10.62 3.81 21.04", "H -13.60 4.34 20.50", "H -12.30 5.51 20.26", "H -13.03 4.22 22.95", "H -11.74 5.40 22.71", "H -13.43 7.09 21.91", "H -14.72 5.91 22.16", "H -14.17 5.82 24.61", "H -12.87 7.00 24.36", "H -15.86 7.49 23.78", "H -14.56 8.67 23.54", "H -14.02 8.59 26.00", "H -15.33 7.42 26.25", "H -15.68 10.28 25.15", "H -16.99 9.12 25.38", "H -16.51 9.06 27.85", "H -15.18 10.21 27.62", "H -18.13 10.76 26.96", "H -16.81 11.90 26.71", "H -18.02 12.41 28.85", "H -16.35 11.91 29.20", "H -17.68 10.76 29.45", "H -0.51 0.74 13.57", "H -2.75 -1.05 13.67"]}, "run_times": ["rev-vdW-DF2 relaxation of a molecule in VASP, with the learned potential PET-MAD-S choosing the steps, 2 runs (57 atoms): 484 to 577 s each on 32 vCPUs (AMD EPYC).", "single points of a molecule in VASP, in rev-vdW-DF2, optB88-vdW, BEEF-vdW (57 atoms): 556 s on 32 vCPUs (AMD EPYC).", "single points of a molecule in VASP, in r²SCAN+rVV10 (57 atoms): 564 s on 32 vCPUs (AMD EPYC).", "search over packings with the learned potential PET-MAD-S and D3, 12 runs (90 to 267 atoms): 500 to 5,204 s each on 32 vCPUs (AMD EPYC, Intel Xeon).", "rev-vdW-DF2 relaxation in VASP, with the learned potential PET-MAD-S choosing the steps, 17 runs (72 to 267 atoms): 536 to 7,842 s each on 32 vCPUs (AMD EPYC, Intel Xeon).", "single points in VASP, in rev-vdW-DF2, optB88-vdW, BEEF-vdW, 5 runs (72 to 267 atoms): 1,174 to 2,661 s each on 32 vCPUs (AMD EPYC, Intel Xeon).", "single points in VASP, in r²SCAN+rVV10, 6 runs (48 to 267 atoms): 962 to 9,106 s each on 32 vCPUs (AMD EPYC, Intel Xeon).", "single points in VASP, in rev-vdW-DF2, with spin, 3 runs (105 to 267 atoms): 1,002 to 2,906 s each on 32 vCPUs (AMD EPYC).", "search over packings with the learned potential PET-MAD-S and D3, 6 runs (57 to 105 atoms): 210 to 602 s each on 16 vCPUs (AMD EPYC, Intel Xeon).", "rev-vdW-DF2 relaxation in VASP, with the learned potential PET-MAD-S choosing the steps, 3 runs (48 atoms): 785 to 1,135 s each on 16 vCPUs (AMD EPYC, Intel Xeon).", "single points in VASP, in rev-vdW-DF2, optB88-vdW, BEEF-vdW (48 atoms): 2,046 s on 16 vCPUs (Intel Xeon)."]}